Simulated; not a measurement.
{"formula": "Sc3RuIn3Sn2", "space_group": "P-62m", "property": "orbital make-up of the electronic states", "method": {"name": "r²SCAN, with Löwdin's projections of the states", "program": "our DFT code", "known_error": "In our tests on 61 crystals, our DFT code and VASP agreed within 0.05 eV on a centre and 1 point on a share nine times in ten, but another choice of orbitals often changes a share by 10 to 60% of itself, and typically moves a centre by 0.1 eV, or by 0.3 for an early metal's d and 0.7 for a metal's p."}, "notes": ["Our DFT code projects the states on free atoms' orbitals, made orthogonal by Löwdin's method, and our own script averages over energy, so counts and shares are approximate.", "A shell's centre is the mean energy of the middle 80% of its filled states, over all its element's atoms, and its marks are the means around their 10% and 90% points. Its count includes its share of the bonds, so a formally empty shell has one too.", "Energies are from the Fermi level, and states are counted down to −12 eV, or −17 for Sc 3d, In 5s, In 5p, Sn 5s and Sn 5p. A shell may have gaps between its marks, so its centre is a mean and needn't be a level. Weight in a distant band can pull a mark far out, and the centre too.", "Densities of states are of both spins, and are converged to about 5%, except beside narrow peaks and in dips. Those at the Fermi level are averaged over about 0.1 eV, so beside a steep edge they take in its tail.", "The rest of the states lies in shells that aren't named, such as most elements' outer s, or in no orbital, as between the atoms. Most metals' empty p shells aren't projected on, so their neighbours' counts and shares take in part of that weight.", "The d shell of Sc is wide enough to take in part of the neighbours' states, so its weight in the filled states and at the Fermi level can be too high.", "These states are calculated without spin–orbit coupling, which would split In 5p and Sn 5p."], "values": {"filled_shells": {"Sc 3d": {"electrons_per_atom": 1.8, "centre_eV": -1.77, "lower_mark_eV": -5.2, "upper_mark_eV": -0.4}, "Ru 4d": {"electrons_per_atom": 7.5, "centre_eV": -1.82, "lower_mark_eV": -3.5, "upper_mark_eV": -0.8}, "In 5s": {"electrons_per_atom": 1.1, "centre_eV": -6.2, "lower_mark_eV": -9.2, "upper_mark_eV": -2.1}, "In 5p": {"electrons_per_atom": 2.2, "centre_eV": -3.37, "lower_mark_eV": -7.9, "upper_mark_eV": -0.7}, "Sn 5s": {"electrons_per_atom": 1.3, "centre_eV": -7.98, "lower_mark_eV": -9.7, "upper_mark_eV": -3.8}, "Sn 5p": {"electrons_per_atom": 3.2, "centre_eV": -2.84, "lower_mark_eV": -6.2, "upper_mark_eV": -0.9}}, "states_at_the_fermi_level_per_eV_per_atom": 0.24, "mean_states_per_eV_per_atom_in_ranges_from_the_fermi_level": {"−1.5 to 0 eV": 0.66, "−0.3 to 0 eV": 0.29, "0 to 0.3 eV": 0.29, "0 to 1.5 eV": 0.63}, "shares_at_the_fermi_level_percent": {"Sc 3d": 63, "In 5p": 16, "Ru 4d": 8, "Sn 5p": 5, "In 5s": 2, "Sn 5s": 1, "the rest": 5}, "states_at_the_fermi_level_per_eV_per_atom_of_its_element": {"Sc 3d": 0.46, "Ru 4d": 0.17, "In 5s": 0.015, "In 5p": 0.12, "Sn 5s": 0.006, "Sn 5p": 0.058}}, "structure": {"cell": {"a": 7.382, "c": 4.229}, "sites": [["Sc", "3f", 0.3809, 0, 0], ["Ru", "1a", 0, 0, 0], ["In", "3g", 0.7611, 0, 0.5], ["Sn", "2d", "1/3", "2/3", 0.5]], "relaxed_in": "r²SCAN", "starting_structure": "a guess, made by putting other elements into a known structure and scaling its cell"}, "ground_state": {"method": "r²SCAN", "program": "our DFT code", "energy_above_hull_meV_per_atom": 43, "magnetic_order": "none"}, "notes_on_the_results": {"notes": ["Within 1.5 eV of the Fermi level the density of states, per eV and atom and averaged over about 0.1 eV, is highest (1.04) at the lower end of that range. Within 1.5 eV of the Fermi level it is lowest (0.24) at −0.05 eV."]}, "run_times": {"this_property": ["Our DFT code, r²SCAN single point with density of states (9 atoms, 324 k-points, 1,936-point k-mesh for the density of states): 24 s on 16 vCPUs (AMD EPYC)."]}}